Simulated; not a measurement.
{"formula": "La6Al2GeS14", "space_group": "P3", "property": "band gap", "method": {"name": "HSE06, without phonons or spin–orbit coupling, but for the values that name the coupling", "program": "dft", "known_error": "In our tests on 150 semiconductors to which it gave 1 to 4 eV, HSE06 missed the measured gap by 0.3 eV on average, and was up to about 1 eV too narrow in ionic ones."}, "structure": {"cell": {"a": 10.289, "c": 5.936}, "sites": [["La", "3d", 0.102, 0.2993, 0], ["La", "3d", 0.4598, 0.4321, 0.5129], ["Al", "1a", 0, 0, 0.586], ["Al", "1b", "1/3", "2/3", 0.7409], ["Ge", "1c", "2/3", "1/3", 0.0893], ["S", "1a", 0, 0, 0.2146], ["S", "1c", "2/3", "1/3", 0.7216], ["S", "3d", 0.1026, 0.5805, 0.9676], ["S", "3d", 0.1825, 0.4351, 0.512], ["S", "3d", 0.231, 0.1462, 0.7311], ["S", "3d", 0.4407, 0.1857, 0.2361]], "relaxed_in": "r²SCAN", "starting_structure": "a guess, made by putting other elements into another crystal's structure, and relaxing or resizing it with learned potentials"}, "values": {"band_gap_eV": 2.95, "gap_type": "indirect", "valence_top_at": "Γ", "conduction_bottom_at": "K", "least_direct_gap_eV": 3.14, "least_direct_gap_at": "K", "band_gap_with_spin_orbit_eV": 2.93}, "ground_state": {"method": "r²SCAN", "program": "dft", "energy_above_hull_meV_per_atom": 1, "band_gap_eV": 2.42, "magnetic_order": "none"}, "notes_on_the_results": {"notes": ["The gap with spin–orbit coupling is HSE06's, less the 0.02 eV that the coupling takes from the gap in r²SCAN on this structure."]}, "run_times": {"this_property": ["HSE06 single point with band energies (23 atoms, 24 k-points, bands at 2 k-points): 73 s on 16 vCPUs (AMD EPYC).", "r²SCAN+SOC single point with band energies (23 atoms, 24 k-points, with a search for the band edges over many further k-points): 2.1 min on 16 vCPUs (AMD EPYC).", "Together these used 53 vCPU-minutes.", "Of these, the runs added for a study of the band edges with spin–orbit coupling (methods run: r²SCAN+SOC) used 34 vCPU-minutes.", "A calculation may also rest on runs that weren't added for it."]}}